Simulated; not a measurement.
{"material": "Pm-3m NiAl(110) on Pnma BaI₂(001)", "family": "metals on semiconductors and insulators", "design": {"substrate": "BaI2", "film": "NiAl", "fit": 1}, "method": "One abrupt interface between two stoichiometric slabs in vacuum, at 0 K, with the film strained to the substrate. Indices are on the axes of each space group's standard setting. Each crystal was relaxed beforehand in r²SCAN+rVV10 in VASP. The learned potential PET-MAD ranked its faces and endings, and with D3 chose the arrangement, and but for magnetic metals and some other magnets set the film's thinning and inner displacements and each slab's far face, which DFT holds as they are. r²SCAN+rVV10 in our DFT code (PAW, 480 eV, dipole correction) relaxed up to 6 Å on each side of the interface, and the same atoms of each slab alone, for up to three pairs of endings. The values are those of the pair with the highest work of separation less the cost of its two cuts, which is the potential's less what the bare slabs gain in DFT. Band edges are those of the unstrained bulk crystals in HSE06, plus any spin–orbit shift from r²SCAN in VASP, lined up by the atoms' potentials in each slab's middle, and followed to the interface along any field there.", "check_against_measurements": {"summary": "The barriers were compared with published measurements on 249 pairs, whatever face was measured and with a pair's two barriers related by its measured gap, and were 0.45 eV off for electrons and 0.53 for holes (root mean square), with the largest misses on wide gaps. Their differences between two substrates under one metal beat predicting none, though for electrons only narrowly without the gaps of over 5 eV, but those between two metals on one substrate didn't: they were 0.44 eV off against 0.38, though 70% of those measured at 0.2 eV or more had the right sign. The works were compared with those of 62 pairs, mostly from liquid drops on ceramics or glass and then raised by 28% (the median by which the solid metals' calculated surface energies exceed their liquids' measured surface tensions), and were 0.76 J/m² too high on average, most of all on nitrides, SiC and diamond, and their differences were worse than predicting none (1.04 against 0.54 J/m²). The dipole is unchecked. Where two metals' barriers were calculated to differ by 0.65 eV or more, the measured difference was typically a third of that, so a ranking of metals is the calculation's, and may not hold in real contacts. The 25 electron barriers that were calculated at 0.6 eV or less, with 1.5 eV or more for holes, were 0.5 eV too low on average. About a fifth of the library was added after this comparison: most of its magnets, ordered alloys and semimetals, every crystal of over 24 atoms, and those with Pr, Nd or a noble gas. Eleven electron barriers with those metals, seven of them Cr's, were then 0.77 eV off, or 0.43 without Cr on BN, which was 2.2 eV too low. Three more were stopped unfinished.", "properties": {"electron barrier": {"bar": "missed, with an error in a change of substrate of 0.63 eV, against a bar of 0.40 and 1.31 for predicting no change", "least_change_taken_as_resolved": "0.65 eV"}, "hole barrier": {"bar": "missed, with an error in a change of substrate of 0.80 eV, against a bar of 0.40 and 1.71 for predicting no change", "least_change_taken_as_resolved": "0.8 eV"}}, "failed": {"a barrier's change between two metals on one substrate": "an error of 0.44 eV, against a bar of 0.40 and 0.38 for predicting no change", "work of separation": "an error in a change of 1.04 J/m², against a bar of 0.45 and 0.54 for predicting no change"}}, "known_limit": "Against measurements of liquid metals on crystals with a gap, this method's works of separation did worse than predicting no change. They are those of ideal, clean faces, and can be many times the measured ones, above all on diamond, SiC and nitrides.", "warnings": ["Nothing tests how far the two crystals would react in time, or whether this interface could be grown. Other faces, endings or oxygen contents can give very different values."], "substrate": {"formula": "BaI2", "space_group": "Pnma", "lattice_lengths_A": [8.895, 5.285, 10.696], "face": "(001)", "cells_in_the_ending": 1, "outer_planes_before_relaxing": "I, Ba at 0.5 Å, I at 1.0 Å, I at 2.5 Å", "on_the_relaxed_bare_face": "each element's outermost atom lies at a depth of 0.0 Å for I and 0.9 Å for Ba", "hse06_gap_eV": 3.9, "r2scan_rvv10_gap_without_spin_orbit_coupling_eV": 3.68, "spin_orbit_coupling_included": true, "bare_ionisation_energy_eV": 5.9, "bare_electron_affinity_eV": 2.0}, "film": {"formula": "NiAl", "space_group": "Pm-3m", "lattice_lengths_A": [2.857, 2.857, 2.857], "face": "(110)", "cells_in_the_ending": 1, "outer_planes_before_relaxing": "NiAl, NiAl at 2.0 Å", "on_the_relaxed_bare_face": "each element's outermost atom lies at a depth of 0.0 Å for Al and 0.2 Å for Ni", "note": "The lattice lengths are the unstrained crystal's, and the bare levels the strained film's.", "bare_work_function_eV": 4.92}, "fit": "12 cells of NiAl(110) on 3 of BaI₂(001), with [001] along [100], in 141.0 Å² and 216 atoms; the film is strained by +3.8% and −1.9% in the plane and −1.3% along its normal", "values": {"electron_barrier_eV": 1.77, "hole_barrier_eV": 2.13, "work_of_separation_J_per_m2": 0.42, "shortest_distance_across_A": 2.67, "interface_dipole_eV": 1.15}, "standard_errors": {}, "definitions": {"electron_barrier_eV": "The substrate's conduction edge less the Fermi level.", "hole_barrier_eV": "The Fermi level less the substrate's valence edge.", "work_of_separation_J_per_m2": "The energy to part the interface into two relaxed slabs, with the film still strained.", "shortest_distance_across_A": "The shortest distance between an atom of the substrate and one of the film.", "interface_dipole_eV": "How far joining raises the film's levels against the substrate's, from where a common vacuum level puts them."}, "search": ["the learned potential PET-MAD, with D3's dispersion, relaxed 32 placings, and has a work of separation of 0.39 J/m² for this one", "BaI₂ ends, before relaxing and in one cell of its face, in I, Ba at 0.5 Å, I at 1.0 Å, I at 2.5 Å", "NiAl ends, before relaxing and in one cell of its face, in NiAl, NiAl at 2.0 Å"], "other_endings": [], "bonding": "shortest distance across 2.67 Å (Ni–I, the film's atom first); contacts within 1.17 times their covalent radii and 0.7 Å of both atoms' shortest: Ni–I 2.1 per nm² at 2.67–2.98 Å, Ni–Ba 2.1 per nm² at 3.20–3.62 Å, Al–Ba 3.5 per nm² at 3.57–3.75 Å", "structure": {"cell_A": [[0.0, 8.895, 0.0], [-15.855, 0.0, 0.0], [0.0, 0.0, 46.08]], "symbols": "I Ba I I Ba I I Ba I I Ba I I Ba I I Ba I I Ba I I Ba I I Ba I I Ba I I Ba I I Ba I I Ba I I Ba I I Ba I I Ba I I Ba I I Ba I I Ba I I Ba I I Ba I I Ba I I Ba I I Ba I Ni Al Ni Al Ni Al Ni Al Ni Al Ni Al Ni Al Ni Al Ni Al Ni Al Ni Al Ni Al Ni Al Ni Al Ni Al Ni Al Ni Al Ni Al Ni Al Ni Al Ni Al Ni Al Ni Al Ni Al Ni Al Ni Al Ni Al Ni Al Ni Al Ni Al Ni Al Ni Al Ni Al Ni Al Ni Al Ni Al Ni Al Ni Al Ni Al Ni Al Ni Al Ni Al Ni Al Ni Al Ni Al Ni Al Ni Al Ni Al Ni Al Ni Al Ni Al Ni Al Ni Al Ni Al Ni Al Ni Al Ni Al Ni Al Ni Al Ni Al Ni Al Ni Al Ni Al Ni Al Ni Al Ni Al Ni Al Ni Al Ni Al Ni Al Ni Al Ni Al", "substrate_atoms": 72, "positions_from_the_learned_potential_A": [[-6.62, 8.77, 6.92], [-9.26, 6.72, 7.78], [-9.25, 3.15, 7.73], [-6.62, 5.6, 9.58], [-6.62, 2.14, 9.88], [-9.25, 8.65, 10.62], [-9.25, 4.21, 12.32], [-6.61, 6.66, 12.83], [-6.61, 1.27, 13.37], [-9.25, 7.62, 14.86], [-9.25, 2.24, 15.4], [-6.61, 4.69, 15.91], [-6.61, 0.24, 17.67], [-9.25, 6.69, 18.18], [-9.25, 3.17, 18.72], [-6.61, 5.72, 20.21], [-6.61, 2.21, 20.74], [-9.25, 8.66, 21.26], [-9.25, 4.46, 23.19], [-6.53, 6.75, 23.48], [-6.75, 1.25, 24.08], [-9.22, 7.65, 26.26], [-9.24, 2.43, 26.11], [-6.34, 4.67, 26.46], [-1.33, 8.77, 6.92], [-3.97, 6.72, 7.78], [-3.97, 3.15, 7.73], [-1.33, 5.6, 9.58], [-1.33, 2.14, 9.88], [-3.97, 8.65, 10.62], [-3.96, 4.21, 12.32], [-1.32, 6.66, 12.83], [-1.32, 1.27, 13.37], [-3.96, 7.62, 14.86], [-3.96, 2.24, 15.4], [-1.32, 4.69, 15.91], [-1.32, 0.24, 17.67], [-3.96, 6.69, 18.18], [-3.96, 3.17, 18.72], [-1.32, 5.72, 20.21], [-1.32, 2.21, 20.74], [-3.96, 8.66, 21.26], [-3.98, 4.2, 22.99], [-1.33, 6.7, 23.48], [-1.33, 1.23, 24.02], [-3.91, 7.58, 25.68], [-4.01, 2.14, 25.91], [-1.3, 4.49, 26.45], [-11.9, 8.77, 6.92], [-14.54, 6.72, 7.78], [-14.54, 3.15, 7.73], [-11.9, 5.6, 9.58], [-11.9, 2.14, 9.88], [-14.54, 8.65, 10.62], [-14.53, 4.21, 12.32], [-11.89, 6.66, 12.83], [-11.89, 1.27, 13.37], [-14.53, 7.62, 14.86], [-14.53, 2.24, 15.4], [-11.89, 4.69, 15.91], [-11.89, 0.24, 17.67], [-14.53, 6.69, 18.18], [-14.53, 3.17, 18.72], [-11.89, 5.72, 20.21], [-11.89, 2.21, 20.74], [-14.53, 8.66, 21.26], [-14.51, 4.2, 22.98], [-11.96, 6.75, 23.48], [-11.72, 1.24, 24.08], [-14.58, 7.56, 25.68], [-14.48, 2.13, 25.88], [-12.15, 4.66, 26.46], [-3.22, 1.9, 39.01], [-5.2, 3.38, 39.16], [-5.2, 1.9, 37.07], [-3.22, 3.38, 37.12], [-3.22, 1.9, 35.12], [-5.2, 3.38, 35.12], [-5.2, 1.91, 33.15], [-3.22, 3.4, 33.14], [-3.21, 1.9, 31.23], [-5.21, 3.39, 31.13], [-5.17, 1.88, 29.25], [-3.22, 3.34, 29.2], [-15.11, 1.9, 39.01], [-1.24, 3.38, 39.16], [-1.24, 1.9, 37.07], [-15.11, 3.38, 37.12], [-15.11, 1.9, 35.12], [-1.24, 3.38, 35.12], [-1.24, 1.92, 33.15], [-15.11, 3.4, 33.14], [-15.12, 1.89, 31.24], [-1.24, 3.4, 31.12], [-1.24, 1.85, 29.27], [-15.11, 3.33, 29.21], [-11.15, 1.9, 39.01], [-13.13, 3.38, 39.16], [-13.13, 1.9, 37.07], [-11.15, 3.38, 37.12], [-11.15, 1.9, 35.12], [-13.13, 3.38, 35.12], [-13.13, 1.91, 33.15], [-11.15, 3.39, 33.15], [-11.15, 1.87, 31.22], [-13.13, 3.39, 31.13], [-13.16, 1.87, 29.24], [-11.14, 3.33, 29.17], [-7.19, 1.9, 39.01], [-9.17, 3.38, 39.16], [-9.17, 1.9, 37.07], [-7.19, 3.38, 37.12], [-7.19, 1.9, 35.12], [-9.17, 3.38, 35.12], [-9.17, 1.89, 33.15], [-7.18, 3.39, 33.14], [-7.18, 1.87, 31.22], [-9.17, 3.36, 31.2], [-9.17, 1.93, 29.24], [-7.2, 3.31, 29.16], [-3.22, 4.86, 39.01], [-5.2, 6.35, 39.16], [-5.2, 4.86, 37.07], [-3.22, 6.35, 37.12], [-3.22, 4.86, 35.12], [-5.2, 6.35, 35.12], [-5.21, 4.87, 33.12], [-3.22, 6.34, 33.13], [-3.22, 4.87, 31.14], [-5.21, 6.34, 31.1], [-5.21, 4.84, 29.13], [-3.24, 6.4, 29.12], [-15.11, 4.86, 39.01], [-1.24, 6.35, 39.16], [-1.24, 4.86, 37.07], [-15.11, 6.35, 37.12], [-15.11, 4.86, 35.12], [-1.24, 6.35, 35.12], [-1.24, 4.87, 33.14], [-15.11, 6.34, 33.13], [-15.12, 4.88, 31.14], [-1.24, 6.33, 31.12], [-1.24, 4.89, 29.1], [-15.1, 6.41, 29.11], [-11.15, 4.86, 39.01], [-13.13, 6.35, 39.16], [-13.13, 4.86, 37.07], [-11.15, 6.35, 37.12], [-11.15, 4.86, 35.12], [-13.13, 6.35, 35.12], [-13.12, 4.87, 33.12], [-11.15, 6.35, 33.12], [-11.15, 4.86, 31.16], [-13.13, 6.33, 31.1], [-13.13, 4.85, 29.11], [-11.14, 6.37, 29.17], [-7.19, 4.86, 39.01], [-9.17, 6.35, 39.16], [-9.17, 4.86, 37.07], [-7.19, 6.35, 37.12], [-7.19, 4.86, 35.12], [-9.17, 6.35, 35.12], [-9.17, 4.88, 33.13], [-7.19, 6.35, 33.12], [-7.18, 4.86, 31.14], [-9.17, 6.4, 31.11], [-9.17, 4.81, 29.34], [-7.2, 6.38, 29.17], [-3.22, 7.83, 39.01], [-5.2, 0.42, 39.16], [-5.2, 7.83, 37.07], [-3.22, 0.42, 37.12], [-3.22, 7.83, 35.12], [-5.2, 0.42, 35.12], [-5.19, 7.81, 33.14], [-3.22, 0.41, 33.16], [-3.22, 7.82, 31.2], [-5.19, 0.42, 31.17], [-5.22, 7.88, 29.25], [-3.21, 0.42, 29.14], [-15.11, 7.83, 39.01], [-1.24, 0.42, 39.16], [-1.24, 7.83, 37.07], [-15.11, 0.42, 37.12], [-15.11, 7.83, 35.12], [-1.24, 0.42, 35.12], [-1.24, 7.81, 33.14], [-15.12, 0.41, 33.16], [-15.11, 7.82, 31.2], [-1.24, 0.42, 31.18], [-1.24, 7.85, 29.29], [-15.12, 0.42, 29.14], [-11.15, 7.83, 39.01], [-13.13, 0.42, 39.16], [-13.13, 7.83, 37.07], [-11.15, 0.42, 37.12], [-11.15, 7.83, 35.12], [-13.13, 0.42, 35.12], [-13.14, 7.81, 33.14], [-11.15, 0.41, 33.15], [-11.15, 7.86, 31.17], [-13.14, 0.42, 31.17], [-13.11, 7.88, 29.26], [-11.17, 0.48, 29.11], [-7.19, 7.83, 39.01], [-9.17, 0.42, 39.16], [-9.17, 7.83, 37.07], [-7.19, 0.42, 37.12], [-7.19, 7.83, 35.12], [-9.17, 0.42, 35.12], [-9.17, 7.82, 33.12], [-7.18, 0.41, 33.15], [-7.19, 7.86, 31.17], [-9.17, 0.39, 31.1], [-9.17, 7.86, 29.04], [-7.16, 0.48, 29.1]], "relaxed_positions_A": [[-6.62, 8.77, 6.92], [-9.26, 6.72, 7.78], [-9.25, 3.15, 7.73], [-6.62, 5.6, 9.58], [-6.62, 2.14, 9.88], [-9.25, 8.65, 10.62], [-9.25, 4.21, 12.32], [-6.61, 6.66, 12.83], [-6.61, 1.27, 13.37], [-9.25, 7.62, 14.86], [-9.25, 2.24, 15.4], [-6.61, 4.69, 15.91], [-6.61, 0.24, 17.67], [-9.25, 6.69, 18.18], [-9.25, 3.17, 18.72], [-6.61, 5.72, 20.21], [-6.61, 2.21, 20.74], [-9.25, 8.66, 21.26], [-9.25, 4.34, 23.08], [-6.6, 6.72, 23.56], [-6.7, 1.23, 24.05], [-9.24, 7.62, 26.03], [-9.23, 2.32, 26.09], [-6.4, 4.59, 26.44], [-1.33, 8.77, 6.92], [-3.97, 6.72, 7.78], [-3.97, 3.15, 7.73], [-1.33, 5.6, 9.58], [-1.33, 2.14, 9.88], [-3.97, 8.65, 10.62], [-3.96, 4.21, 12.32], [-1.32, 6.66, 12.83], [-1.32, 1.27, 13.37], [-3.96, 7.62, 14.86], [-3.96, 2.24, 15.4], [-1.32, 4.69, 15.91], [-1.32, 0.24, 17.67], [-3.96, 6.69, 18.18], [-3.96, 3.17, 18.72], [-1.32, 5.72, 20.21], [-1.32, 2.21, 20.74], [-3.96, 8.66, 21.26], [-3.98, 4.18, 22.95], [-1.32, 6.66, 23.54], [-1.32, 1.2, 24.01], [-3.94, 7.53, 25.68], [-4.0, 2.12, 25.94], [-1.3, 4.46, 26.47], [-11.9, 8.77, 6.92], [-14.54, 6.72, 7.78], [-14.54, 3.15, 7.73], [-11.9, 5.6, 9.58], [-11.9, 2.14, 9.88], [-14.54, 8.65, 10.62], [-14.53, 4.21, 12.32], [-11.89, 6.66, 12.83], [-11.89, 1.27, 13.37], [-14.53, 7.62, 14.86], [-14.53, 2.24, 15.4], [-11.89, 4.69, 15.91], [-11.89, 0.24, 17.67], [-14.53, 6.69, 18.18], [-14.53, 3.17, 18.72], [-11.89, 5.72, 20.21], [-11.89, 2.21, 20.74], [-14.53, 8.66, 21.26], [-14.51, 4.18, 22.95], [-11.89, 6.72, 23.57], [-11.78, 1.24, 24.06], [-14.56, 7.53, 25.67], [-14.5, 2.11, 25.92], [-12.11, 4.59, 26.49], [-3.22, 1.9, 39.02], [-5.2, 3.38, 39.17], [-5.2, 1.9, 37.08], [-3.22, 3.38, 37.13], [-3.22, 1.9, 35.13], [-5.2, 3.38, 35.13], [-5.2, 1.91, 33.14], [-3.22, 3.4, 33.13], [-3.21, 1.88, 31.22], [-5.2, 3.39, 31.14], [-5.17, 1.86, 29.27], [-3.22, 3.33, 29.22], [-15.11, 1.9, 39.02], [-1.24, 3.38, 39.17], [-1.24, 1.9, 37.08], [-15.11, 3.38, 37.13], [-15.11, 1.9, 35.13], [-1.24, 3.38, 35.13], [-1.24, 1.93, 33.14], [-15.11, 3.41, 33.13], [-15.12, 1.88, 31.23], [-1.24, 3.41, 31.13], [-1.24, 1.83, 29.3], [-15.11, 3.32, 29.23], [-11.15, 1.9, 39.02], [-13.13, 3.38, 39.17], [-13.13, 1.9, 37.08], [-11.15, 3.38, 37.13], [-11.15, 1.9, 35.13], [-13.13, 3.38, 35.13], [-13.12, 1.91, 33.14], [-11.14, 3.39, 33.14], [-11.15, 1.87, 31.2], [-13.12, 3.39, 31.13], [-13.15, 1.85, 29.28], [-11.13, 3.32, 29.17], [-7.18, 1.9, 39.02], [-9.16, 3.38, 39.17], [-9.16, 1.9, 37.08], [-7.18, 3.38, 37.13], [-7.18, 1.9, 35.13], [-9.16, 3.38, 35.13], [-9.16, 1.88, 33.14], [-7.18, 3.39, 33.14], [-7.18, 1.87, 31.2], [-9.16, 3.36, 31.19], [-9.17, 1.91, 29.26], [-7.19, 3.31, 29.15], [-3.22, 4.86, 39.02], [-5.2, 6.35, 39.17], [-5.2, 4.86, 37.08], [-3.22, 6.35, 37.13], [-3.22, 4.86, 35.13], [-5.2, 6.35, 35.13], [-5.21, 4.87, 33.12], [-3.22, 6.33, 33.13], [-3.21, 4.88, 31.11], [-5.21, 6.34, 31.11], [-5.21, 4.84, 29.16], [-3.23, 6.4, 29.11], [-15.11, 4.86, 39.02], [-1.24, 6.35, 39.17], [-1.24, 4.86, 37.08], [-15.11, 6.35, 37.13], [-15.11, 4.86, 35.13], [-1.24, 6.35, 35.13], [-1.24, 4.87, 33.15], [-15.11, 6.33, 33.13], [-15.11, 4.89, 31.1], [-1.24, 6.32, 31.11], [-1.23, 4.88, 29.1], [-15.1, 6.41, 29.11], [-11.15, 4.86, 39.02], [-13.13, 6.35, 39.17], [-13.13, 4.86, 37.08], [-11.15, 6.35, 37.13], [-11.15, 4.86, 35.13], [-13.13, 6.35, 35.13], [-13.11, 4.87, 33.12], [-11.14, 6.35, 33.12], [-11.15, 4.86, 31.13], [-13.12, 6.33, 31.11], [-13.12, 4.84, 29.13], [-11.13, 6.37, 29.17], [-7.18, 4.86, 39.02], [-9.16, 6.35, 39.17], [-9.16, 4.86, 37.08], [-7.18, 6.35, 37.13], [-7.18, 4.86, 35.13], [-9.16, 6.35, 35.13], [-9.16, 4.89, 33.12], [-7.18, 6.35, 33.12], [-7.18, 4.86, 31.12], [-9.16, 6.39, 31.11], [-9.17, 4.81, 29.33], [-7.19, 6.38, 29.16], [-3.22, 7.83, 39.02], [-5.2, 0.42, 39.17], [-5.2, 7.83, 37.08], [-3.22, 0.42, 37.13], [-3.22, 7.83, 35.13], [-5.2, 0.42, 35.13], [-5.19, 7.81, 33.14], [-3.21, 0.41, 33.16], [-3.22, 7.83, 31.18], [-5.19, 0.42, 31.18], [-5.21, 7.88, 29.27], [-3.21, 0.42, 29.14], [-15.11, 7.83, 39.02], [-1.24, 0.42, 39.17], [-1.24, 7.83, 37.08], [-15.11, 0.42, 37.13], [-15.11, 7.83, 35.13], [-1.24, 0.42, 35.13], [-1.24, 7.8, 33.14], [-15.11, 0.41, 33.17], [-15.1, 7.83, 31.18], [-1.24, 0.41, 31.2], [-1.24, 7.87, 29.3], [-15.12, 0.42, 29.14], [-11.15, 7.83, 39.02], [-13.13, 0.42, 39.17], [-13.13, 7.83, 37.08], [-11.15, 0.42, 37.13], [-11.15, 7.83, 35.13], [-13.13, 0.42, 35.13], [-13.14, 7.81, 33.14], [-11.15, 0.4, 33.15], [-11.14, 7.86, 31.15], [-13.13, 0.42, 31.18], [-13.11, 7.89, 29.28], [-11.16, 0.47, 29.08], [-7.18, 7.83, 39.02], [-9.16, 0.42, 39.17], [-9.16, 7.83, 37.08], [-7.18, 0.42, 37.13], [-7.18, 7.83, 35.13], [-9.16, 0.42, 35.13], [-9.16, 7.83, 33.12], [-7.18, 0.4, 33.15], [-7.18, 7.87, 31.15], [-9.16, 0.39, 31.11], [-9.16, 7.88, 29.1], [-7.16, 0.47, 29.08]], "largest_force_eV_per_A": 0.072}, "run_times": ["structure search with the learned potential PET-MAD and D3 (216 atoms): 190 s on 16 vCPUs (Intel Xeon).", "r²SCAN+rVV10 potentials and edges of a bulk crystal in our DFT code (12 atoms): 6 s on 16 vCPUs (AMD EPYC).", "HSE06 band edges of a bulk crystal in our DFT code (12 atoms): 20 s on 16 vCPUs (AMD EPYC).", "r²SCAN+rVV10 relaxation of a slab in our DFT code, 3 runs (72 to 216 atoms): 77 to 1,278 s each on 16 vCPUs (AMD EPYC).", "r²SCAN+rVV10 single point of a slab in our DFT code, 3 runs (72 to 216 atoms): 75 to 743 s each on 16 vCPUs (AMD EPYC, Intel Xeon)."]}